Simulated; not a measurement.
{"series": "Wet etching by H₂F₃⁻, with 3 further water molecules: Si–NHSiH₃, with OH or F on the centre", "what_changes": "the number of F groups on the centre", "about": "These values are gathered from the members' own records, and the series may have further members that aren't given here. A pair of members is compared in the methods that have both. The methods disagree on it if two put it in opposite orders, each by more than any stated margin, and it's otherwise too close to tell if one is within that margin. Signs are counted likewise. A percentage is null where the mean size is within the margin. Agreement between methods doesn't show that they're right.", "quantities": [{"quantity": "the free-energy barrier at 25 °C, in kJ/mol, as the largest rise from the separate reactants, their complex or an intermediate", "methods_and_checks": ["Each cluster is a free molecule, whose name gives the bond that breaks after a dash, or as atoms 1 and 2 of its SMILES, and one step's rate isn't a film's etch rate. The functionals' values are def2-TZVPD single points by PySCF 2.15.1, in SMD water unless another continuum is named, on B3LYP-D4's structures, which a learned potential proposed, and with B3LYP-D4's vibrations. Any CCSD(T) is Psi4 1.11's DLPNO, with MP2's correction to the basis limit and ωB97M-V's solvation. The separate reactants are the cluster alone, and the etchant with its waters, each at 1 mol/L but for water, which is pure. Every method's barrier is along the path whose top is the lowest found by ωB97M-V, though it may start from a minimum beside that path, and every method's highest free energy is on that same path, which needn't be the lowest by the other methods. These calculations missed their check against measurements. ωB97M-V's barriers are 13 kJ/mol (17%) off on average for molecules in water, and order 49 of 53 clearly different pairs rightly, but its differences are about as far off as the measured ones are large. Against films' etch rates it's 27 kJ/mol (30%) off for Si, Ge and their compounds, and 44 (54%) too low for metals' oxides. It orders only 24 of 35 clear pairs of films rightly, and wrongly makes nitride faster than silica in dilute HF, and Ge slower than Si in H₂O₂."], "members": [{"member": "Si(OH)₃–NHSiH₃", "note": "Associative.", "ωB97M-V": 50.9, "PBE0-D3(BJ)": 56.6, "r²SCAN-D4": 43.8, "LC-ωPBE-D3(BJ)": 58.0, "ωB97M-V in C-PCM": 59.5}, {"member": "Si(OH)₂F–NHSiH₃", "note": "Associative.", "ωB97M-V": 41.4, "PBE0-D3(BJ)": 50.3, "LC-ωPBE-D3(BJ)": 51.7, "ωB97M-V in C-PCM": 51.0}, {"member": "Si(OH)F₂–NHSiH₃", "note": "Associative.", "ωB97M-V": 23.9, "PBE0-D3(BJ)": 31.5, "r²SCAN-D4": 17.7, "LC-ωPBE-D3(BJ)": 34.6, "ωB97M-V in C-PCM": 30.2}, {"member": "SiF₃–NHSiH₃", "note": "Associative.", "ωB97M-V": 38.1, "PBE0-D3(BJ)": 37.0, "r²SCAN-D4": 38.2, "LC-ωPBE-D3(BJ)": 43.0, "ωB97M-V in C-PCM": 36.9}]}, {"quantity": "the path's highest free energy above the separate reactants at 25 °C, in kJ/mol", "methods_and_checks": ["Each cluster is a free molecule, whose name gives the bond that breaks after a dash, or as atoms 1 and 2 of its SMILES, and one step's rate isn't a film's etch rate. The functionals' values are def2-TZVPD single points by PySCF 2.15.1, in SMD water unless another continuum is named, on B3LYP-D4's structures, which a learned potential proposed, and with B3LYP-D4's vibrations. Any CCSD(T) is Psi4 1.11's DLPNO, with MP2's correction to the basis limit and ωB97M-V's solvation. The separate reactants are the cluster alone, and the etchant with its waters, each at 1 mol/L but for water, which is pure. Every method's barrier is along the path whose top is the lowest found by ωB97M-V, though it may start from a minimum beside that path, and every method's highest free energy is on that same path, which needn't be the lowest by the other methods. These calculations missed their check against measurements. ωB97M-V's barriers are 13 kJ/mol (17%) off on average for molecules in water, and order 49 of 53 clearly different pairs rightly, but its differences are about as far off as the measured ones are large. Against films' etch rates it's 27 kJ/mol (30%) off for Si, Ge and their compounds, and 44 (54%) too low for metals' oxides. It orders only 24 of 35 clear pairs of films rightly, and wrongly makes nitride faster than silica in dilute HF, and Ge slower than Si in H₂O₂."], "members": [{"member": "Si(OH)₃–NHSiH₃", "ωB97M-V": 50.9, "PBE0-D3(BJ)": 56.6, "r²SCAN-D4": 41.3, "LC-ωPBE-D3(BJ)": 58.0, "ωB97M-V in C-PCM": 59.5}, {"member": "Si(OH)₂F–NHSiH₃", "ωB97M-V": 41.4, "PBE0-D3(BJ)": 48.7, "LC-ωPBE-D3(BJ)": 51.7, "ωB97M-V in C-PCM": 51.0}, {"member": "Si(OH)F₂–NHSiH₃", "ωB97M-V": 23.9, "PBE0-D3(BJ)": 31.5, "r²SCAN-D4": 17.7, "LC-ωPBE-D3(BJ)": 34.6, "ωB97M-V in C-PCM": 30.2}, {"member": "SiF₃–NHSiH₃", "ωB97M-V": 27.8, "PBE0-D3(BJ)": 33.4, "r²SCAN-D4": 22.4, "LC-ωPBE-D3(BJ)": 33.3, "ωB97M-V in C-PCM": 36.9}]}]}